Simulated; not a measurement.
{"formula": "K4Ba2GeP4", "space_group": "Cc", "property": "effective masses", "method": {"name": "r²SCAN+rVV10 without spin–orbit coupling or phonons, as the bare bands' conductivity masses, averaged over each edge's carriers at 300 K", "program": "The DFT code and BoltzTraP2 26.3.1"}, "notes": ["A carrier's mass is the harmonic mean over directions.", "The distance to the next band is the least at one k-point, among the states within 0.1 eV of the edge.", "A density-of-states mass gives the effective density of states at 300 K, and can lie under the conductivity mass where a band isn't parabolic."], "caution": "Some of these results are doubtful; see the notes after them.", "values": {"electron_mass_mₑ": 0.32, "electron_masses_by_direction_mₑ": {"at 5° from the normal to the bc plane": 0.26, "along b": 0.28, "at 5° from c": 0.5}, "electron_density_of_states_mass_mₑ": 0.3, "effective_density_of_conduction_states_at_300_K_per_cm3": 4.2e+18, "conduction_bottom_at": "Γ", "distance_to_the_next_conduction_band_eV": 0.85, "hole_mass_mₑ": 2.8, "hole_masses_by_direction_mₑ": {"at 20° from [101]": 1.7, "at 5° from [10−1]": 4.2, "along b": 4.6}, "hole_density_of_states_mass_mₑ": 2.5, "effective_density_of_valence_states_at_300_K_per_cm3": 1e+20, "valence_top_at": "Γ", "distance_to_the_next_valence_band_eV": 0.02}, "structure": {"cell": {"a": 10.106, "b": 17.364, "c": 7.756, "beta": 91.81}, "sites": [["K", "4a", 0, 0.0701, 0], ["K", "4a", 0.0805, 0.2379, 0.7061], ["K", "4a", 0.0939, 0.4277, 0.5428], ["K", "4a", 0.3005, 0.3551, 0.0198], ["Ba", "4a", 0.0067, 0.2615, 0.2066], ["Ba", "4a", 0.2915, 0.0263, 0.7043], ["Ge", "4a", 0.2986, 0.166, 0.3197], ["P", "4a", 0.0992, 0.0996, 0.4045], ["P", "4a", 0.2933, 0.2958, 0.4156], ["P", "4a", 0.2983, 0.1604, 0.0087], ["P", "4a", 0.491, 0.0985, 0.4309]], "relaxed_in": "r²SCAN+rVV10", "starting_structure": "a guess, made by putting other elements into another crystal's structure, and relaxing or resizing it with learned potentials"}, "ground_state": {"method": "r²SCAN+rVV10", "program": "dft", "energy_above_hull_meV_per_atom": 0, "magnetic_order": "none"}, "notes_on_the_results": {"notes": ["The gap of these bands, 0.74 eV, is well under HSE06's with spin–orbit coupling, 1.25, so a light band's mass is probably too light.", "The remaining notes are on the crystal's structure and ground state.", "At its size, the gap in r²SCAN+rVV10 is typically 20 to 40% too narrow, by our tests, and can be under half the real one."], "on_the_method": {"known_error": "These bands' gap is far from HSE06's, which our tests don't cover, and a light band's mass can then be off by a factor of two or more."}}, "run_times": {"this_property": ["r²SCAN+rVV10 single point with band energies, 6 runs (22 atoms, 36 k-points): from 32 s (bands at 27 k-points) to 1.9 min (bands at 320 k-points) on 16 vCPUs, summing to 7.2 min.", "BoltzTraP2, band interpolation and Boltzmann transport (22 atoms, 10 bands, 410 irreducible k-points): 13 s on 4 vCPUs (AMD EPYC).", "Together these used 1.9 vCPU-hours."]}}